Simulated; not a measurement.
{"formula": "La6ScGe2S14", "space_group": "P3", "property": "orbital make-up of the electronic states", "method": {"name": "r²SCAN, with Löwdin's projections of the states", "program": "our DFT code", "known_error": "In our tests on 61 crystals, our DFT code and VASP agreed within 0.05 eV on a centre and 1 point on a share nine times in ten, but another choice of orbitals often changes a share by 10 to 60% of itself, and typically moves a centre by 0.1 eV, or by 0.3 for an early metal's d and 0.7 for a metal's p."}, "notes": ["Our DFT code projects the states on free atoms' orbitals, made orthogonal by Löwdin's method, and our own script averages over energy, so counts and shares are approximate.", "A shell's centre is the mean energy of the middle 80% of its filled states, over all its element's atoms, and its marks are the means around their 10% and 90% points. Its count includes its share of the bonds, so a formally empty shell has one too.", "Energies are from the Fermi level, and states are counted down to −12 eV, or −17 for La 5d, Sc 3d, Ge 4s, Ge 4p and S 3p. A shell may have gaps between its marks, so its centre is a mean and needn't be a level. Weight in a distant band can pull a mark far out, and the centre too.", "Densities of states are of both spins, and are converged to about 5%, except beside narrow peaks and in dips. Those at the Fermi level are averaged over about 0.1 eV, so beside a steep edge they take in its tail.", "The rest of the states lies in shells that aren't named, such as most elements' outer s, or in no orbital, as between the atoms. Most metals' empty p shells aren't projected on, so their neighbours' counts and shares take in part of that weight.", "The d shells of La and Sc are wide enough to take in part of the neighbours' states, so their weight in the filled states and at the Fermi level can be too high.", "The f shell of La is empty in the free atom, so its count is mixed in from other states, and its weight in the filled states and at the Fermi level depends much on the projection."], "caution": "The crystal's structure or ground state is in some doubt; see the notes after the results.", "values": {"filled_shells": {"La 5d": {"electrons_per_atom": 1.7, "centre_eV": null, "lower_mark_eV": null, "upper_mark_eV": -3.1}, "La 4f": {"electrons_per_atom": 0.2, "centre_eV": -3.57, "lower_mark_eV": -5.0, "upper_mark_eV": -1.7}, "Sc 3d": {"electrons_per_atom": 1.6, "centre_eV": null, "lower_mark_eV": null, "upper_mark_eV": -2.0}, "Ge 4s": {"electrons_per_atom": 1.2, "centre_eV": -11.5, "lower_mark_eV": -15.9, "upper_mark_eV": -5.4}, "Ge 4p": {"electrons_per_atom": 2.1, "centre_eV": null, "lower_mark_eV": null, "upper_mark_eV": -4.9}, "S 3p": {"electrons_per_atom": 4.6, "centre_eV": -4.25, "lower_mark_eV": -6.1, "upper_mark_eV": -3.0}}, "states_at_the_fermi_level_per_eV_per_atom": 0.19, "mean_states_per_eV_per_atom_in_ranges_from_the_fermi_level": {"−1.5 to 0 eV": 0.029, "−0.3 to 0 eV": 0.14, "0 to 0.3 eV": 0.4, "0 to 1.5 eV": 2.16}, "shares_at_the_fermi_level_percent": {"La 5d": 31, "S 3p": 21, "Sc 3d": 15, "Ge 4s": 14, "La 4f": 12, "Ge 4p": 1, "the rest": 7}, "states_at_the_fermi_level_per_eV_per_atom_of_its_element": {"La 5d": 0.22, "La 4f": 0.087, "Sc 3d": 0.65, "Ge 4s": 0.31, "Ge 4p": 0.011, "S 3p": 0.065}}, "structure": {"cell": {"a": 10.384, "c": 5.908}, "sites": [["La", "3d", 0.131, 0.3652, 0], ["La", "3d", 0.3607, 0.2328, 0.483], ["Sc", "1a", 0, 0, 0.765], ["Ge", "1b", "1/3", "2/3", 0.4218], ["Ge", "1c", "2/3", "1/3", 0.9008], ["S", "1b", "1/3", "2/3", 0.7998], ["S", "1c", "2/3", "1/3", 0.2718], ["S", "3d", 0.0865, 0.2415, 0.5266], ["S", "3d", 0.1042, 0.5869, 0.2677], ["S", "3d", 0.2412, 0.1558, 0.9968], ["S", "3d", 0.5214, 0.1085, 0.7545]], "relaxed_in": "r²SCAN", "starting_structure": "a guess, made by putting other elements into another crystal's structure, and relaxing or resizing it with learned potentials"}, "ground_state": {"method": "r²SCAN", "program": "our DFT code", "energy_above_hull_meV_per_atom": 21, "magnetic_order": "none"}, "notes_on_the_results": {"notes": ["Part of La 5d lies far down, among the s bands, which pull its lower mark down to −13.5 eV, and can pull its centre too, which comes out at −5.42 eV, so neither is given as a value.", "Part of Sc 3d lies far down, among the s bands, which pull its lower mark down to −10.2 eV, and can pull its centre too, which comes out at −4.36 eV, so neither is given as a value.", "Part of Ge 4p lies far down, among the s bands, which pull its lower mark down to −14.4 eV, and can pull its centre too, which comes out at −8.21 eV, so neither is given as a value.", "Within 1.5 eV of the Fermi level the density of states, per eV and atom and averaged over about 0.1 eV, is highest (7.79) at +1.40 eV. Unaveraged, it is under 0.002, as in a gap or a very light band, from about −2.33 to −0.23 eV.", "The remaining notes are on the crystal's structure and ground state.", "The ground state's Fermi level lies about 0.2 eV above a gap of about 2.1 eV, with 1 electron between them for every 23 atoms. A functional without exact exchange, or a high symmetry, can spread out a carrier that the real crystal traps."]}, "run_times": {"this_property": ["Our DFT code, r²SCAN single point with density of states (23 atoms, 96 k-points, 704-point k-mesh for the density of states): 1.9 min on 16 vCPUs (AMD EPYC)."]}}